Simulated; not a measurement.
{"series": "Pairs of a vacancy of Zn with a defect on a site of Ga in crystalline InGaZnO4 with Ga and Zn ordered, at the charge -1", "what_changes": "the partner", "about": "These values are gathered from the members' own records, and the series may have further members that aren't given here. A pair of members is compared in the methods that have both. The methods disagree on it if two put it in opposite orders, each by more than any stated margin, and it's otherwise too close to tell if one is within that margin. Signs are counted likewise. A percentage is null where the mean size is within the margin. Agreement between methods doesn't show that they're right.", "quantities": [{"quantity": "the relaxation volume with the Fermi level tied to the valence band's edge, in Å³", "methods_and_checks": ["Plane-wave PAW DFT, from supercells' stresses, with each method on its own lattice. Against measurements, and as a share of their mean size, HSE06 missed the volumes of 12 dopants in Si, Ge, GaAs and diamond by 20% on average, the pressure shifts of 16 levels in Si, Ge, GaAs and InP by 19%, and the traceless dipoles of 6 defects in Si and diamond by 26%, with every clear sign right. Most of those levels' shifts are largely the band's own. No other host was checked, and so no oxide or nitride."], "members": [{"member": "Si on a site of Ga", "HSE06": -3.2, "DD-r²SCAN": -3.7, "r²SCAN": -4.5}, {"member": "Sn on a site of Ga", "HSE06": 6.9, "DD-r²SCAN": 6.4, "r²SCAN": 5.8}], "agreement": {"margin": 0.7, "all methods": {"on_each_member's_sign": {"agree": 2, "disagree": 0}, "on_each_pair's_order": {"agree": 1, "disagree": 0}}, "DD-r²SCAN against HSE06": {"on_each_member's_sign": {"agree": 2, "disagree": 0}, "on_each_pair's_order": {"agree": 1, "disagree": 0}, "mean_difference": -0.5, "mean_absolute_difference_as_percent_of_the_mean_size": 9.9, "mean_absolute_difference_in_changes_between_members_as_percent_of_their_mean_size": 0.0}, "r²SCAN against HSE06": {"on_each_member's_sign": {"agree": 2, "disagree": 0}, "on_each_pair's_order": {"agree": 1, "disagree": 0}, "mean_difference": -1.2, "mean_absolute_difference_as_percent_of_the_mean_size": 23.8, "mean_absolute_difference_in_changes_between_members_as_percent_of_their_mean_size": 2.0}}}]}